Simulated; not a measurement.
{"material": "P4/mmm SrNb₄O₆(001) on P4/nmm BaHfN₂(001)", "family": "metals on semiconductors and insulators", "design": {"substrate": "BaHfN2", "film": "SrNb4O6", "fit": 1}, "method": "One abrupt interface between two stoichiometric slabs in vacuum, at 0 K, with the film strained to the substrate. Indices are on the axes of each space group's standard setting. Each crystal was relaxed beforehand in r²SCAN+rVV10 in VASP. The learned potential PET-MAD ranked its faces and endings, and with D3 chose the arrangement, and but for magnetic metals and some other magnets set the film's thinning and inner displacements and each slab's far face, which DFT holds as they are. r²SCAN+rVV10 in our DFT code (PAW, 480 eV, dipole correction) relaxed up to 6 Å on each side of the interface, and the same atoms of each slab alone, for up to three pairs of endings. The values are those of the pair with the highest work of separation less the cost of its two cuts, which is the potential's less what the bare slabs gain in DFT. Band edges are those of the unstrained bulk crystals in HSE06, plus any spin–orbit shift from r²SCAN in VASP, lined up by the atoms' potentials in each slab's middle, and followed to the interface along any field there.", "check_against_measurements": {"summary": "The barriers were compared with published measurements on 249 pairs, whatever face was measured and with a pair's two barriers related by its measured gap, and were 0.45 eV off for electrons and 0.53 for holes (root mean square), with the largest misses on wide gaps. Their differences between two substrates under one metal beat predicting none, though for electrons only narrowly without the gaps of over 5 eV, but those between two metals on one substrate didn't: they were 0.44 eV off against 0.38, though 70% of those measured at 0.2 eV or more had the right sign. The works were compared with those of 62 pairs, mostly from liquid drops on ceramics or glass and then raised by 28% (the median by which the solid metals' calculated surface energies exceed their liquids' measured surface tensions), and were 0.76 J/m² too high on average, most of all on nitrides, SiC and diamond, and their differences were worse than predicting none (1.04 against 0.54 J/m²). The dipole is unchecked. Where two metals' barriers were calculated to differ by 0.65 eV or more, the measured difference was typically a third of that, so a ranking of metals is the calculation's, and may not hold in real contacts. The 25 electron barriers that were calculated at 0.6 eV or less, with 1.5 eV or more for holes, were 0.5 eV too low on average. About a fifth of the library was added after this comparison: most of its magnets, ordered alloys and semimetals, every crystal of over 24 atoms, and those with Pr, Nd or a noble gas. Eleven electron barriers with those metals, seven of them Cr's, were then 0.77 eV off, or 0.43 without Cr on BN, which was 2.2 eV too low. Three more were stopped unfinished.", "properties": {"electron barrier": {"bar": "missed, with an error in a change of substrate of 0.63 eV, against a bar of 0.40 and 1.31 for predicting no change", "least_change_taken_as_resolved": "0.65 eV"}, "hole barrier": {"bar": "missed, with an error in a change of substrate of 0.80 eV, against a bar of 0.40 and 1.71 for predicting no change", "least_change_taken_as_resolved": "0.8 eV"}}, "failed": {"a barrier's change between two metals on one substrate": "an error of 0.44 eV, against a bar of 0.40 and 0.38 for predicting no change", "work of separation": "an error in a change of 1.04 J/m², against a bar of 0.45 and 0.54 for predicting no change"}}, "known_limit": "Against measurements of liquid metals on crystals with a gap, this method's works of separation did worse than predicting no change. They are those of ideal, clean faces, and can be many times the measured ones, above all on diamond, SiC and nitrides.", "warnings": ["Nothing tests how far the two crystals would react in time, or whether this interface could be grown. Other faces, endings or oxygen contents can give very different values."], "caution": "Some of these results are doubtful; see the notes after them.", "substrate": {"formula": "BaHfN2", "space_group": "P4/nmm", "lattice_lengths_A": [4.123, 4.123, 8.356], "face": "(001)", "cells_in_the_ending": 1, "outer_planes_before_relaxing": "BaN, Hf at 2.2 Å, N₂ at 2.9 Å", "on_the_relaxed_bare_face": "each element's outermost atom lies at a depth of 0.0 Å for Ba, 0.3 Å for N and 2.2 Å for Hf", "hse06_gap_eV": 2.14, "r2scan_rvv10_gap_without_spin_orbit_coupling_eV": 1.6, "spin_orbit_coupling_included": true, "bare_ionisation_energy_eV": 2.52, "bare_electron_affinity_eV": 0.37}, "film": {"formula": "SrNb4O6", "space_group": "P4/mmm", "lattice_lengths_A": [4.162, 4.162, 16.19], "face": "(001)", "cells_in_the_ending": 1, "outer_planes_before_relaxing": "NbO₂, Nb₂O at 2.2 Å", "on_the_relaxed_bare_face": "each element's outermost atom lies at a depth of 0.0 Å for O, 0.1 Å for Nb and 10.2 Å for Sr", "note": "The lattice lengths are the unstrained crystal's, and the bare levels the strained film's.", "bare_work_function_eV": 2.95}, "fit": "1 cell of SrNb₄O₆(001) on 1 of BaHfN₂(001), with [010] along [100], in 17.0 Å² and 46 atoms; the film is strained by −0.9% and −0.9% in the plane and +0.6% along its normal", "values": {"electron_barrier_eV": 0.34, "hole_barrier_eV": 1.8, "work_of_separation_J_per_m2": 2.85, "shortest_distance_across_A": 2.2, "interface_dipole_eV": 2.24}, "standard_errors": {"electron_barrier_eV": 0.06, "hole_barrier_eV": 0.06, "interface_dipole_eV": 0.06}, "definitions": {"electron_barrier_eV": "The substrate's conduction edge less the Fermi level.", "hole_barrier_eV": "The Fermi level less the substrate's valence edge.", "work_of_separation_J_per_m2": "The energy to part the interface into two relaxed slabs, with the film still strained.", "shortest_distance_across_A": "The shortest distance between an atom of the substrate and one of the film.", "interface_dipole_eV": "How far joining raises the film's levels against the substrate's, from where a common vacuum level puts them.", "standard_errors": "Rough allowances for tied endings, a field in a slab, charge in r²SCAN's bands or a semimetal's gap on the k-mesh. They aren't statistical, and leave out the method's own error."}, "search": ["the learned potential PET-MAD, with D3's dispersion, relaxed 32 placings of 2 pairs of endings, and has a work of separation of 2.77 J/m² for this one", "BaHfN₂ ends, before relaxing and in one cell of its face, in BaN, Hf at 2.2 Å, N₂ at 2.9 Å", "SrNb₄O₆ ends, before relaxing and in one cell of its face, in NbO₂, Nb₂O at 2.2 Å"], "other_endings": ["in the same DFT with SrNb₄O₆ ending in SrO, NbO₂ at 2.0 Å, which ranks 1.30 J/m² behind: electron barrier 0.03 eV, hole barrier 2.11 eV, dipole +1.38 eV and work of separation 1.57 J/m², with a bare work function of 1.79 eV for SrNb₄O₆ and O–Ba nearest across (its joined cell's furthest atom, of Sr, moved 0.24 Å; less sure, for charge in r²SCAN's own bands)"], "bonding": "shortest distance across 2.20 Å (Nb–N, the film's atom first); contacts within 1.17 times their covalent radii and 0.7 Å of both atoms' shortest: Nb–N 5.9 per nm² at 2.20 Å, O–Ba 23.5 per nm² at 2.79 Å", "structure": {"cell_A": [[4.123, 0.0, 0.0], [0.0, 4.123, 0.0], [0.0, 0.0, 53.76]], "symbols": "Ba N Hf N N Hf N Ba Ba N Hf N N Hf N Ba Ba N Hf N N Hf N Ba Sr O Nb O O O Sr O O Nb Nb Nb O Nb O O O Nb Nb Nb O O", "substrate_atoms": 24, "positions_from_the_learned_potential_A": [[0.0, 2.06, 7.41], [2.05, 4.12, 7.76], [2.06, 4.12, 9.72], [0.0, 4.12, 10.45], [2.06, 2.06, 10.45], [0.0, 2.06, 11.16], [0.0, 2.06, 13.14], [2.06, 0.0, 13.35], [0.0, 2.06, 15.88], [2.06, 0.0, 16.1], [2.06, 0.0, 18.08], [0.0, 0.0, 18.8], [2.06, 2.06, 18.8], [0.0, 2.06, 19.51], [0.0, 2.06, 21.49], [2.06, 0.0, 21.71], [0.0, 2.06, 24.24], [2.06, 0.0, 24.46], [2.06, 0.0, 26.43], [0.0, 0.0, 27.16], [2.06, 2.07, 27.16], [0.0, 2.07, 27.86], [0.0, 2.07, 29.82], [2.06, 4.12, 30.07], [2.1, 4.12, 46.03], [4.1, 2.04, 46.35], [0.01, 2.05, 44.39], [0.02, 4.11, 44.4], [2.07, 2.06, 44.4], [0.0, 2.05, 42.44], [2.07, 4.12, 42.21], [0.0, 4.12, 40.48], [2.07, 2.05, 40.48], [0.01, 2.05, 40.31], [0.01, 4.11, 38.35], [2.07, 2.06, 38.35], [2.07, 4.12, 38.25], [0.01, 2.06, 36.18], [0.0, 4.12, 36.21], [2.07, 2.06, 36.21], [2.07, 4.12, 34.14], [0.01, 4.11, 34.05], [2.07, 2.06, 34.05], [0.01, 2.06, 32.01], [0.0, 4.12, 31.95], [2.07, 2.06, 31.95]], "relaxed_positions_A": [[0.0, 2.06, 7.41], [2.05, 4.12, 7.76], [2.06, 4.12, 9.72], [0.0, 4.12, 10.45], [2.06, 2.06, 10.45], [0.0, 2.06, 11.16], [0.0, 2.06, 13.14], [2.06, 0.0, 13.35], [0.0, 2.06, 15.88], [2.06, 0.0, 16.1], [2.06, 0.0, 18.08], [0.0, 0.0, 18.8], [2.06, 2.06, 18.8], [0.0, 2.06, 19.51], [0.0, 2.06, 21.49], [2.06, 0.0, 21.71], [0.0, 2.06, 24.24], [2.06, 0.0, 24.46], [2.06, -0.0, 26.43], [0.0, -0.0, 27.14], [2.06, 2.06, 27.14], [0.0, 2.06, 27.86], [0.0, 2.06, 29.83], [2.06, 4.12, 30.09], [2.09, 4.13, 46.02], [4.09, 2.04, 46.34], [0.0, 2.06, 44.39], [0.01, 4.12, 44.39], [2.06, 2.06, 44.39], [-0.01, 2.05, 42.43], [2.07, 4.12, 42.21], [-0.0, 4.12, 40.47], [2.06, 2.06, 40.47], [-0.0, 2.06, 40.3], [-0.0, 4.12, 38.34], [2.06, 2.06, 38.34], [2.06, 4.12, 38.25], [0.0, 2.06, 36.19], [0.0, 4.12, 36.21], [2.06, 2.06, 36.21], [2.06, 4.12, 34.12], [0.0, 4.13, 34.06], [2.06, 2.06, 34.06], [0.0, 2.06, 32.03], [0.0, 4.12, 31.97], [2.06, 2.06, 31.97]], "largest_force_eV_per_A": 0.057}, "notes_on_the_results": {"warnings": ["The slab of BaHfN₂ carries a field, by which its levels are put 0.42 eV lower at the interface than in its middle. The values are less sure for that."]}, "run_times": ["structure search with the learned potential PET-MAD and D3 (46 atoms): 121 s on 16 vCPUs (AMD EPYC).", "r²SCAN+rVV10 potentials and edges of a bulk crystal in our DFT code (8 atoms): 6 s on 16 vCPUs (AMD EPYC).", "HSE06 band edges of a bulk crystal in our DFT code (8 atoms): 8 s on 16 vCPUs (Intel Xeon).", "r²SCAN+rVV10 relaxation of a slab in our DFT code, 4 runs (22 to 46 atoms): 70 to 757 s each on 16 vCPUs (AMD EPYC, Intel Xeon).", "r²SCAN+rVV10 single point of a slab in our DFT code, 4 runs (22 to 46 atoms): 49 to 1,121 s each on 16 vCPUs (Intel Xeon).", "r²SCAN+rVV10 relaxation of a slab in our DFT code (24 atoms): 44 s on 16 vCPUs (AMD EPYC).", "r²SCAN+rVV10 single point of a slab in our DFT code (24 atoms): 37 s on 16 vCPUs (Intel Xeon)."]}